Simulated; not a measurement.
{"series": "The clean faces of ZrSi2 in Cmcm (63)", "what_changes": "the face and its ending", "about": "These values are gathered from the members' own records, and the series may have further members that aren't given here. A pair of members is compared in the methods that have both. The methods disagree on it if two put it in opposite orders, each by more than any stated margin, and it's otherwise too close to tell if one is within that margin. Signs are counted likewise. A percentage is null where the mean size is within the margin. Agreement between methods doesn't show that they're right.", "quantities": [{"quantity": "the surface energy, in J/m²", "methods_and_checks": ["Plane-wave PAW DFT, with no Hubbard U or spin–orbit coupling. rev-vdW-DF2 made the structures, and the other functionals are single points on those. Each energy had a search for lower electronic states, and is extrapolated to no smearing. optB88-vdW is close kin to rev-vdW-DF2, so their agreement shows little, and RPBE has no dispersion, which leaves layered and molecular crystals strained or unbound. Each slab is at least 12 Å thick, with the same ending on both sides and its middle held, and was shaken and relaxed in the face's smallest cell, so no larger reconstruction was searched. optB88-vdW and RPBE have spin on a slab only where rev-vdW-DF2 found a moment. Only up to nine faces with the smallest cells were tried, and none whose two sides can't be alike. Surface energies are at the middle of the range of chemical potentials, whose limits are where the film lies beside its neighbours among the solids that were calculated, by each functional's static energies. The indices are those of a cell with sides of 3.698, 14.789 and 3.674 Å. These surface energies and work functions haven't been checked against measurements."], "members": [{"member": "(021), ending 3, whose outer planes as cut, with their depths in Å, are Si 0.0; Si 0.4; Zr 1.0; Zr 1.3", "rev-vdW-DF2": 1.62, "r²SCAN+rVV10": 1.68, "optB88-vdW": 1.5, "RPBE": 1.25}, {"member": "(001), whose outer planes as cut, with their depths in Å, are ZrSi2 0.0; ZrSi2 1.8; ZrSi2 3.7; ZrSi2 5.5", "rev-vdW-DF2": 1.66, "r²SCAN+rVV10": 1.75, "optB88-vdW": 1.55, "RPBE": 1.3}, {"member": "(011), ending 5, whose outer planes as cut, with their depths in Å, are Si2 0.0; Zr 0.5; Si 0.7; Si 1.1", "note": "Its atoms moved far, so it's no longer the ending that was cut.", "rev-vdW-DF2": 1.73, "r²SCAN+rVV10": 1.8, "optB88-vdW": 1.63, "RPBE": 1.36}, {"member": "(130), ending 4, whose outer planes as cut, with their depths in Å, are Si 0.0; Zr 0.2; Si 0.3; Si 1.2", "rev-vdW-DF2": 1.74, "r²SCAN+rVV10": 1.78, "optB88-vdW": 1.62, "RPBE": 1.35}, {"member": "(131), ending 2, whose outer planes as cut, with their depths in Å, are Si 0.0; Zr 0.1; Si2 0.2; ZrSi 0.4", "rev-vdW-DF2": 1.75, "r²SCAN+rVV10": 1.83, "optB88-vdW": 1.63, "RPBE": 1.36}, {"member": "(130), ending 3, whose outer planes as cut, with their depths in Å, are Si 0.0; Si 1.5; ZrSi 1.7; Si 2.7", "note": "Its atoms moved far, so it's no longer the ending that was cut.", "rev-vdW-DF2": 1.76, "r²SCAN+rVV10": 1.82, "optB88-vdW": 1.67, "RPBE": 1.38}, {"member": "(111), ending 2, whose outer planes as cut, with their depths in Å, are Si2 0.0; Si 0.8; Zr 0.9; Zr 1.7", "rev-vdW-DF2": 1.77, "r²SCAN+rVV10": 1.87, "optB88-vdW": 1.67, "RPBE": 1.39}, {"member": "(011), ending 2, whose outer planes as cut, with their depths in Å, are Si 0.0; Si 0.4; Zr 0.6; Si2 1.1", "note": "Its atoms moved far, so it's no longer the ending that was cut.", "rev-vdW-DF2": 1.79, "r²SCAN+rVV10": 1.88, "optB88-vdW": 1.69, "RPBE": 1.42}, {"member": "(110), ending 2, whose outer planes as cut, with their depths in Å, are Si 0.0; Si 0.4; Si 1.1; Zr 1.6", "rev-vdW-DF2": 1.81, "r²SCAN+rVV10": 1.93, "optB88-vdW": 1.7, "RPBE": 1.45}, {"member": "(021), ending 2, whose outer planes as cut, with their depths in Å, are Si 0.0; Si 0.9; Si 1.3; Zr 2.0", "note": "Its atoms moved far, so it's no longer the ending that was cut.", "rev-vdW-DF2": 1.82, "r²SCAN+rVV10": 1.92, "optB88-vdW": 1.73, "RPBE": 1.45}, {"member": "(111), ending 5, whose outer planes as cut, with their depths in Å, are Zr 0.0; Si 0.1; Si2 0.9; Si 1.7", "rev-vdW-DF2": 1.87, "r²SCAN+rVV10": 1.95, "optB88-vdW": 1.74, "RPBE": 1.47}, {"member": "(010), ending 5, whose outer planes as cut, with their depths in Å, are Si 0.0; Zr 0.8; Si2 2.9; Zr 5.0", "rev-vdW-DF2": 1.89, "r²SCAN+rVV10": 2.04, "optB88-vdW": 1.78, "RPBE": 1.58}, {"member": "(111), ending 3, whose outer planes as cut, with their depths in Å, are Si 0.0; Zr 0.1; Zr 0.9; Si 1.0", "rev-vdW-DF2": 1.89, "r²SCAN+rVV10": 1.95, "optB88-vdW": 1.75, "RPBE": 1.49}, {"member": "(110), ending 1, whose outer planes as cut, with their depths in Å, are Si 0.0; Si 0.7; Si 1.1; Si 1.8", "rev-vdW-DF2": 1.91, "r²SCAN+rVV10": 2.03, "optB88-vdW": 1.81, "RPBE": 1.55}, {"member": "(011), ending 4, whose outer planes as cut, with their depths in Å, are Zr 0.0; Si2 0.5; Zr 1.0; Si 1.2", "rev-vdW-DF2": 1.96, "r²SCAN+rVV10": 2.03, "optB88-vdW": 1.82, "RPBE": 1.58}, {"member": "(011), ending 1, whose outer planes as cut, with their depths in Å, are Zr 0.0; Si 0.2; Si 0.6; Zr 0.8", "rev-vdW-DF2": 1.98, "r²SCAN+rVV10": 2.06, "optB88-vdW": 1.84, "RPBE": 1.6}, {"member": "(110), ending 6, whose outer planes as cut, with their depths in Å, are Zr 0.0; Si 0.5; Si 1.2; Si 1.6", "rev-vdW-DF2": 2.01, "r²SCAN+rVV10": 2.09, "optB88-vdW": 1.89, "RPBE": 1.63}, {"member": "(130), ending 1, whose outer planes as cut, with their depths in Å, are Zr 0.0; Si 0.1; Si 1.0; Zr 1.1", "rev-vdW-DF2": 2.03, "r²SCAN+rVV10": 2.07, "optB88-vdW": 1.88, "RPBE": 1.62}, {"member": "(010), ending 4, whose outer planes as cut, with their depths in Å, are Si 0.0; Si 1.6; Zr 2.3; Si2 4.5", "rev-vdW-DF2": 2.05, "r²SCAN+rVV10": 2.24, "optB88-vdW": 1.92, "RPBE": 1.73}, {"member": "(021), ending 4, whose outer planes as cut, with their depths in Å, are Si 0.0; Zr 0.7; Zr 0.9; Si 1.6", "rev-vdW-DF2": 2.05, "r²SCAN+rVV10": 2.1, "optB88-vdW": 1.91, "RPBE": 1.65}, {"member": "(100), whose outer planes as cut, with their depths in Å, are Zr2Si4 0.0; Zr2Si4 1.8; Zr2Si4 3.7; Zr2Si4 5.5", "rev-vdW-DF2": 2.08, "r²SCAN+rVV10": 2.16, "optB88-vdW": 1.97, "RPBE": 1.7}, {"member": "(011), ending 3, whose outer planes as cut, with their depths in Å, are Si 0.0; Zr 0.2; Si2 0.7; Zr 1.2", "note": "Its atoms moved far, so it's no longer the ending that was cut.", "rev-vdW-DF2": 2.08, "r²SCAN+rVV10": 2.18, "optB88-vdW": 1.96, "RPBE": 1.7}, {"member": "(021), ending 1, whose outer planes as cut, with their depths in Å, are Si 0.0; Si 0.4; Si 1.3; Si 1.6", "note": "Its atoms moved far, so it's no longer the ending that was cut.", "rev-vdW-DF2": 2.09, "r²SCAN+rVV10": 2.26, "optB88-vdW": 2.02, "RPBE": 1.73}, {"member": "(111), ending 1, whose outer planes as cut, with their depths in Å, are Si 0.0; Si2 0.8; Si 1.6; Zr 1.7", "rev-vdW-DF2": 2.1, "r²SCAN+rVV10": 2.27, "optB88-vdW": 2.01, "RPBE": 1.75}, {"member": "(010), ending 2, whose outer planes as cut, with their depths in Å, are Si2 0.0; Zr 2.1; Si 2.9; Si 4.5", "rev-vdW-DF2": 2.11, "r²SCAN+rVV10": 2.3, "optB88-vdW": 2.07, "RPBE": 1.77}, {"member": "(131), ending 3, whose outer planes as cut, with their depths in Å, are Si2 0.0; ZrSi 0.2; Si 2.1; Zr 2.2", "rev-vdW-DF2": 2.2, "r²SCAN+rVV10": 2.31, "optB88-vdW": 2.08, "RPBE": 1.81}, {"member": "(110), ending 4, whose outer planes as cut, with their depths in Å, are Si 0.0; Zr 0.5; Zr 1.3; Si 1.8", "rev-vdW-DF2": 2.31, "r²SCAN+rVV10": 2.35, "optB88-vdW": 2.18, "RPBE": 1.91}, {"member": "(010), ending 3, whose outer planes as cut, with their depths in Å, are Zr 0.0; Si 0.8; Si 2.3; Zr 3.1", "rev-vdW-DF2": 2.35, "r²SCAN+rVV10": 2.4, "optB88-vdW": 2.2, "RPBE": 1.96}, {"member": "(110), ending 3, whose outer planes as cut, with their depths in Å, are Si 0.0; Si 0.7; Zr 1.2; Zr 2.0", "rev-vdW-DF2": 2.39, "r²SCAN+rVV10": 2.55, "optB88-vdW": 2.25, "RPBE": 2.05}, {"member": "(021), ending 6, whose outer planes as cut, with their depths in Å, are Zr 0.0; Si 0.7; Si 1.0; Si 2.0", "rev-vdW-DF2": 2.39, "r²SCAN+rVV10": 2.55, "optB88-vdW": 2.27, "RPBE": 2.02}, {"member": "(131), ending 1, whose outer planes as cut, with their depths in Å, are Zr 0.0; Si 0.1; Si 1.9; Zr 2.0", "rev-vdW-DF2": 2.39, "r²SCAN+rVV10": 2.47, "optB88-vdW": 2.23, "RPBE": 1.97}, {"member": "(111), ending 4, whose outer planes as cut, with their depths in Å, are Zr 0.0; Zr 0.7; Si 0.9; Si2 1.7", "rev-vdW-DF2": 2.5, "r²SCAN+rVV10": 2.59, "optB88-vdW": 2.33, "RPBE": 2.09}, {"member": "(130), ending 2, whose outer planes as cut, with their depths in Å, are Si 0.0; Zr 0.1; Si 0.3; Si 1.7", "rev-vdW-DF2": 2.57, "r²SCAN+rVV10": 2.71, "optB88-vdW": 2.47, "RPBE": 2.17}, {"member": "(021), ending 5, whose outer planes as cut, with their depths in Å, are Zr 0.0; Zr 0.3; Si 0.9; Si 1.3", "rev-vdW-DF2": 2.67, "r²SCAN+rVV10": 2.75, "optB88-vdW": 2.5, "RPBE": 2.27}, {"member": "(110), ending 5, whose outer planes as cut, with their depths in Å, are Zr 0.0; Zr 0.8; Si 1.3; Si 2.0", "rev-vdW-DF2": 2.88, "r²SCAN+rVV10": 2.98, "optB88-vdW": 2.72, "RPBE": 2.47}, {"member": "(010), ending 1, whose outer planes as cut, with their depths in Å, are Zr 0.0; Si2 2.1; Zr 4.3; Si 5.0", "rev-vdW-DF2": 3.63, "r²SCAN+rVV10": 3.79, "optB88-vdW": 3.46, "RPBE": 3.17}], "agreement": {"margin": 0.03, "all methods": {"on_each_member's_sign": {"agree": 36, "disagree": 0}, "on_each_pair's_order": {"agree": 566, "disagree": 2, "too_close_to_tell": 62}}, "r²SCAN+rVV10 against rev-vdW-DF2": {"on_each_member's_sign": {"agree": 36, "disagree": 0}, "on_each_pair's_order": {"agree": 573, "disagree": 0, "too_close_to_tell": 57}, "mean_difference": 0.1, "mean_absolute_difference_as_percent_of_the_mean_size": 4.8, "mean_absolute_difference_in_changes_between_members_as_percent_of_their_mean_size": 12.1}, "optB88-vdW against rev-vdW-DF2": {"on_each_member's_sign": {"agree": 36, "disagree": 0}, "on_each_pair's_order": {"agree": 576, "disagree": 0, "too_close_to_tell": 54}, "mean_difference": -0.122, "mean_absolute_difference_as_percent_of_the_mean_size": 5.8, "mean_absolute_difference_in_changes_between_members_as_percent_of_their_mean_size": 7.8}, "RPBE against rev-vdW-DF2": {"on_each_member's_sign": {"agree": 36, "disagree": 0}, "on_each_pair's_order": {"agree": 577, "disagree": 0, "too_close_to_tell": 53}, "mean_difference": -0.38, "mean_absolute_difference_as_percent_of_the_mean_size": 18.0, "mean_absolute_difference_in_changes_between_members_as_percent_of_their_mean_size": 7.6}}}]}